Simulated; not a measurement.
{"formula": "Nb2O3", "space_group": "R-3", "property": "Seebeck coefficient against doping and temperature", "of": {"carriers": "holes"}, "method": {"name": "Boltzmann equation at a constant relaxation time, on HSE06's bands with spin–orbit coupling, as our own script fitted them to its levels and r²SCAN's", "program": "The DFT code and BoltzTraP2 26.3.1", "known_error": "In our tests on 16 doped crystals with gaps under 1 eV in r²SCAN, it missed 66 measured coefficients by 20 μV/K in the median, and nine in ten by under 70."}, "notes": ["BoltzTraP2 interpolated the bands from 101 k-points that symmetry leaves distinct, and misses further points near the edges by about 2 meV.", "The undoped values hang on the gap, and the coefficient above all on the assumption that electrons and holes have the same relaxation time. At 300 K they hold only for a perfect crystal, since a real one's defects can outnumber so few carriers. At 300 K the coefficient can be tens of μV/K off, since the sums count no state over 18 kT from the Fermi level.", "Each mass is that of one parabolic band with as many holes and the same conductivity or Seebeck coefficient. Those are of the holes alone, and count the undoped crystal's own among them.", "The values without an axis are for grains of all orientations side by side.", "While one sign of carrier conducts, the coefficient depends on how the relaxation time changes with energy, and not on its length. The second set of values has scattering in proportion to the density of states, which in doped crystals missed measurements by more, nearly always falling short, and sometimes had the wrong sign.", "The highest power factor is sought among the dopings of 10¹⁷ to 10²¹ per cm³ that give the coefficient the carriers' own sign, and leave the Fermi level within 0.5 eV of the gap.", "Doping only moves the Fermi level in the static crystal's bands, which is crude at 10²¹ per cm³. Phonon drag and polarons are left out, and whether the crystal can be so doped or so heated isn't calculated."], "caution": "Some of these results are doubtful; see the notes after them.", "values": {"net_doping_per_cm3": [1e+18, 1e+19, 1e+20, 1e+21], "seebeck_coefficient_microvolt_per_K": {"300 K": [500, 304, 125, 28], "600 K": [341, 355, 197, 53], "900 K": [229, 239, 224, 73]}, "seebeck_coefficient_with_scattering_by_density_of_states_microvolt_per_K": {"300 K": [453, 259, 88, -10], "600 K": [393, 323, 146, -6], "900 K": [266, 257, 178, 11]}, "seebeck_coefficient_by_axis_microvolt_per_K": {"a": {"300 K": [501, 305, 126, 26], "600 K": [331, 353, 196, 49], "900 K": [215, 227, 220, 68]}, "c": {"300 K": [496, 299, 123, 34], "600 K": [370, 361, 198, 64], "900 K": [272, 274, 234, 84]}}, "conductivity_over_relaxation_time_1e18_per_ohm_m_s": {"300 K": [0.027, 0.27, 2.6, 18], "600 K": [0.13, 0.29, 2.4, 16], "900 K": [0.84, 0.92, 2.2, 14]}, "conductivity_over_relaxation_time_by_axis_1e18_per_ohm_m_s": {"a": {"300 K": [0.029, 0.29, 2.9, 19], "600 K": [0.15, 0.32, 2.7, 17], "900 K": [0.94, 1.0, 2.5, 15]}, "c": {"300 K": [0.021, 0.21, 2.0, 14], "600 K": [0.1, 0.22, 1.8, 13], "900 K": [0.62, 0.69, 1.7, 11]}}, "undoped_seebeck_coefficient_microvolt_per_K": {"300 K": 551, "600 K": 327, "900 K": 228}, "undoped_seebeck_coefficient_with_scattering_by_density_of_states_microvolt_per_K": {"300 K": 805, "600 K": 402, "900 K": 267}, "undoped_seebeck_coefficient_by_axis_microvolt_per_K": {"a": {"300 K": 534, "600 K": 315, "900 K": 213}, "c": {"300 K": 602, "600 K": 362, "900 K": 272}}, "undoped_conductivity_over_relaxation_time_1e18_per_ohm_m_s": {"300 K": 0.00048, "600 K": 0.12, "900 K": 0.83}, "undoped_conductivity_over_relaxation_time_by_axis_1e18_per_ohm_m_s": {"a": {"300 K": 0.00054, "600 K": 0.14, "900 K": 0.93}, "c": {"300 K": 0.00037, "600 K": 0.09, "900 K": 0.62}}, "undoped_carriers_of_each_sign_per_cm3": {"300 K": 1.5e+16, "600 K": 4.3e+18, "900 K": 3.5e+19}, "fermi_level_below_the_valence_band_top_eV": {"300 K": [-0.09, -0.02, 0.06, 0.29], "600 K": [-0.15, -0.1, 0.03, 0.27], "900 K": [-0.11, -0.1, -0.02, 0.25]}, "conductivity_mass_in_electron_masses": {"300 K": [1.1, 1.1, 1.1, 1.6], "600 K": [1.1, 1.1, 1.2, 1.8], "900 K": [1.4, 1.4, 1.4, 2.1]}, "seebeck_mass_in_electron_masses": {"300 K": [1.1, 1.0, 1.0, 0.93], "600 K": [1.0, 1.0, 1.0, 0.9], "900 K": [0.99, 0.99, 0.99, 0.84]}, "highest_power_factor_over_relaxation_time_1e10_W_per_m_K2_s": {"300 K": 4.1, "600 K": 9.7, "900 K": 13}, "doping_at_that_power_factor_per_cm3": {"300 K": 8e+19, "600 K": 2e+20, "900 K": 3e+20}, "seebeck_coefficient_at_that_power_factor_microvolt_per_K": {"300 K": 140, "600 K": 154, "900 K": 164}, "gap_of_these_bands_eV": 0.49}, "structure": {"cell": {"a": 8.07, "c": 14.524}, "sites": [["Nb", "6c", 0, 0, 0.2218], ["Nb", "18f", 0.0204, 0.2087, 0.4225], ["O", "18f", 0.0228, 0.202, 0.6757], ["O", "18f", 0.0814, 0.2402, 0.1636]], "relaxed_in": "r²SCAN", "starting_structure": "a guess, made by putting other elements into another crystal's structure, and relaxing or resizing it with learned potentials"}, "ground_state": {"method": "r²SCAN", "program": "dft", "energy_above_hull_meV_per_atom": 0, "magnetic_order": "none"}, "notes_on_the_results": {"notes": ["The bands are r²SCAN's, corrected by a fit to HSE06's own levels at 36 k-points. Near the edges the fit misses a point that is left out of it by about 6 meV, on average.", "The bands have a gap of 0.49 eV, against a gap of 0.25 eV in r²SCAN with spin–orbit coupling.", "Within 0.3 eV of their top, the valence bands have maxima at Γ (one valley).", "The undoped crystal's own electrons and holes change the coefficient by 10 μV/K or more up to 10¹⁹ per cm³ at 600 K and up to 10²⁰ at 900 K, and the second set's often at heavier doping and lower temperature too. Those values hang on the gap, and on giving electrons and holes the same relaxation time.", "The remaining notes are on the crystal's structure and ground state.", "In r²SCAN, a gap as narrow as this crystal's is often half the real one, or less."]}, "run_times": {"this_property": ["r²SCAN+SOC single point with band energies, 5 runs (20 atoms, 81 k-points): from 13 s (bands at 6 k-points) to 32 s (bands at 49 k-points) on 16 vCPUs (AMD EPYC), summing to 2.0 min.", "Gaussian-process model of a hybrid's correction to the bands, 3 runs: 1 to 2 s each on 4 vCPUs (AMD EPYC), summing to 4 s.", "HSE06+SOC single point with band energies, 5 runs (20 atoms, 3×3×3 k-mesh, bands at 6 k-points, light settings): 90 s to 1.8 min each on 32 vCPUs (AMD EPYC), summing to 8.3 min.", "BoltzTraP2, band interpolation and Boltzmann transport (20 atoms, 9 bands, 101 irreducible k-points): 3 s on 4 vCPUs (AMD EPYC).", "BoltzTraP2, band interpolation and search for valleys (20 atoms, 9 bands, 101 irreducible k-points): 2 s on 4 vCPUs (AMD EPYC).", "Together these used 5.0 vCPU-hours."]}}